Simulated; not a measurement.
{"series": "Adsorption of N on α-Al₂O₃(1-102)", "what_changes": "how the surface is ended", "about": "These values are gathered from the members' own records, and the series may have further members that aren't given here. A pair of members is compared in the methods that have both. The methods disagree on it if two put it in opposite orders, each by more than any stated margin, and it's otherwise too close to tell if one is within that margin. Signs are counted likewise. A percentage is null where the mean size is within the margin. Agreement between methods doesn't show that they're right.", "quantities": [{"quantity": "adsorption energy, in eV", "methods_and_checks": ["Plane-wave PAW DFT, with one adsorbate in a periodic slab's cell. A learned potential proposed the poses, r²SCAN+rVV10 relaxed the best, and the other functionals took its lowest structure, which they relaxed again on metals and left as it was elsewhere, so another form may be lower in them. Each value is for the lowest structure found in which the adsorbate stays whole, counted from the clean slab and the free adsorbate, and is negative for binding. A member that reacted in every start, or in effect in its lowest structure, is missing. Reactions weren't searched for and no barrier was calculated, so a member with no remark on a lower product may be only metastable too. Members can also differ in their cell, as each one's coverage shows, and unlike surfaces in their slab's thickness and in how fully they're ended."], "members": [{"member": "bare α-Al₂O₃(1-102)", "note": "0.8 per nm²; N bonded to the surface's Al at 1.91 Å; its class is unchecked against measurements", "r²SCAN+rVV10": -0.84, "rev-vdW-DF2": -1.13, "RPBE-D3": -1.02, "HSE06-D3": -0.9, "ωB97M-V": -0.78}, {"member": "fluorinated α-Al₂O₃(1-102), with 8.2 terminal F and 8.2 bridging F per nm²", "note": "0.8 per nm²; no bond to the surface; counted from a metastable form of the clean slab; its class is unchecked against measurements", "r²SCAN+rVV10": -0.09, "rev-vdW-DF2": -0.08, "RPBE-D3": -0.07, "HSE06-D3": -0.06, "ωB97M-V": -0.07}, {"member": "hydroxylated α-Al₂O₃(1-102), with 4.1 terminal OH and 4.1 bridging OH per nm²", "note": "0.8 per nm²; N bonded to the surface's O at 1.43 Å, hydrogen-bonded, with 1 Al–O bond of the slab opened; counted from a metastable form of the clean slab; the search also met a lower product of a reaction, at -2.39 eV in r²SCAN+rVV10; its class is unchecked against measurements", "r²SCAN+rVV10": -1.14, "rev-vdW-DF2": -1.44, "RPBE-D3": -1.33, "HSE06-D3": -1.17, "ωB97M-V": -1.04}], "agreement": {"margin": 0.05, "all methods": {"on_each_member's_sign": {"agree": 3, "disagree": 0}, "on_each_pair's_order": {"agree": 3, "disagree": 0}}, "rev-vdW-DF2 against r²SCAN+rVV10": {"on_each_member's_sign": {"agree": 3, "disagree": 0}, "on_each_pair's_order": {"agree": 3, "disagree": 0}, "mean_difference": -0.193, "mean_absolute_difference_as_percent_of_the_mean_size": 29.0, "mean_absolute_difference_in_changes_between_members_as_percent_of_their_mean_size": 29.5}, "RPBE-D3 against r²SCAN+rVV10": {"on_each_member's_sign": {"agree": 3, "disagree": 0}, "on_each_pair's_order": {"agree": 3, "disagree": 0}, "mean_difference": -0.117, "mean_absolute_difference_as_percent_of_the_mean_size": 18.8, "mean_absolute_difference_in_changes_between_members_as_percent_of_their_mean_size": 20.0}, "HSE06-D3 against r²SCAN+rVV10": {"on_each_member's_sign": {"agree": 3, "disagree": 0}, "on_each_pair's_order": {"agree": 3, "disagree": 0}, "mean_difference": -0.02, "mean_absolute_difference_as_percent_of_the_mean_size": 5.8, "mean_absolute_difference_in_changes_between_members_as_percent_of_their_mean_size": 8.6}, "ωB97M-V against r²SCAN+rVV10": {"on_each_member's_sign": {"agree": 3, "disagree": 0}, "on_each_pair's_order": {"agree": 3, "disagree": 0}, "mean_difference": 0.06, "mean_absolute_difference_as_percent_of_the_mean_size": 8.7, "mean_absolute_difference_in_changes_between_members_as_percent_of_their_mean_size": 7.6}}}]}